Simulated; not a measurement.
{"series": "Ag clusters on TiN(111), with a full layer of NH in the places of the next N", "what_changes": "the number of atoms", "about": "These values are gathered from the members' own records, and the series may have further members that aren't given here. A pair of members is compared in the methods that have both. The methods disagree on it if two put it in opposite orders, each by more than any stated margin, and it's otherwise too close to tell if one is within that margin. Signs are counted likewise. A percentage is null where the mean size is within the margin. Agreement between methods doesn't show that they're right.", "quantities": [{"quantity": "heaped less flat, for the whole cluster (positive if flat is lower), in eV", "methods_and_checks": ["Slab DFT in our DFT code, on the lowest flat and heaped clusters that a search with learned potentials and DFT found. Each semilocal method relaxed those, and any hybrid's or VASP's values are single points. A positive binding is a gain. One that breaks or much stretches a bond of the slab counts as reacted, and is used only where no other was found, or where most clusters react. A cluster is heaped if an atom sits on top of others, or stands over 1.2 Å above one and clearly further from the slab, so an upright one counts. Any other is called flat, and can be tilted, puckered or even three-dimensional. Either may be a saddle. This method missed our own marks against measurements. In r²SCAN+rVV10, dimers' binding on metals had a median error of 47% (0.09 eV; always guessing the measured median gives 34%), too strong in 6 of 14, with the right sign in 10 of 11 changes over 0.1 eV. Lone atoms' binding, nearly all on metals, had a median error of 26% (0.53 eV; always guessing the measured median gives 15%), too strong in 21 of 26, with the right sign in 48 of 62 changes over 0.1 eV. Whether the flat cluster of six is the lower gave the observed wetting in 50 of 59 pairs, and wrongly said 'wets' in 9 and 'does not wet' in 0, while guessing that metals alone are wetted gets 50. No nitride, silica or passivated face was among these. The search can miss a form's lowest cluster, and the slab, its mesh or a sheet's cell can be too small. A search of twice the effort from another seed, on 25 random pairs whose surface mostly stays intact, ended over 0.1 eV lower for 8 of 129 structures and as much higher for 1 (by at most 1.2 eV, or 11% of that one's binding against free atoms). It found 6 forms that the first hadn't, and missed 3. With a denser mesh (and a metal one layer thicker) or a wider sheet, the binding per atom of 12 clusters of four against free atoms moved by at most 0.09 eV (2%). Heaped less flat moved by at most 0.11 eV (10% of its mean size), but for one case whose new search missed the lowest heap, by 2.0 eV."], "members": [{"member": "2 atoms", "note": "Its own record lists doubts.", "r²SCAN+rVV10": -0.3, "RPBE": -0.01, "PBEsol": -0.37}, {"member": "3 atoms", "note": "Its own record lists doubts.", "r²SCAN+rVV10": -0.31, "RPBE": 0.52, "PBEsol": -0.42}, {"member": "4 atoms", "note": "Its own record lists doubts.", "r²SCAN+rVV10": -0.25, "RPBE": -0.06, "PBEsol": -0.37}, {"member": "5 atoms", "note": "Its own record lists doubts.", "r²SCAN+rVV10": 0.04, "RPBE": 0.51, "PBEsol": -0.16}, {"member": "6 atoms", "note": "Its own record lists doubts.", "r²SCAN+rVV10": -0.04, "PBEsol": -0.11}], "agreement": {"margin": 0.05, "all methods": {"on_each_member's_sign": {"agree": 1, "disagree": 2, "too_close_to_tell": 2}, "on_each_pair's_order": {"agree": 5, "disagree": 1, "too_close_to_tell": 4}}, "PBEsol against r²SCAN+rVV10": {"on_each_member's_sign": {"agree": 3, "disagree": 0, "too_close_to_tell": 2}, "on_each_pair's_order": {"agree": 6, "disagree": 0, "too_close_to_tell": 4}, "mean_difference": -0.114, "mean_absolute_difference_as_percent_of_the_mean_size": 60.6, "mean_absolute_difference_in_changes_between_members_as_percent_of_their_mean_size": 32.3}, "RPBE against r²SCAN+rVV10": {"on_each_member's_sign": {"agree": 1, "disagree": 1, "too_close_to_tell": 2}, "on_each_pair's_order": {"agree": 2, "disagree": 1, "too_close_to_tell": 3}, "mean_difference": 0.445, "mean_absolute_difference_as_percent_of_the_mean_size": 197.8, "mean_absolute_difference_in_changes_between_members_as_percent_of_their_mean_size": 190.9}}}, {"quantity": "binding of the last atom, against a lone adatom, in eV", "methods_and_checks": ["Slab DFT in our DFT code, on the lowest flat and heaped clusters that a search with learned potentials and DFT found. Each semilocal method relaxed those, and any hybrid's or VASP's values are single points. A positive binding is a gain. One that breaks or much stretches a bond of the slab counts as reacted, and is used only where no other was found, or where most clusters react. A cluster is heaped if an atom sits on top of others, or stands over 1.2 Å above one and clearly further from the slab, so an upright one counts. Any other is called flat, and can be tilted, puckered or even three-dimensional. Either may be a saddle. This method missed our own marks against measurements. In r²SCAN+rVV10, dimers' binding on metals had a median error of 47% (0.09 eV; always guessing the measured median gives 34%), too strong in 6 of 14, with the right sign in 10 of 11 changes over 0.1 eV. Lone atoms' binding, nearly all on metals, had a median error of 26% (0.53 eV; always guessing the measured median gives 15%), too strong in 21 of 26, with the right sign in 48 of 62 changes over 0.1 eV. Whether the flat cluster of six is the lower gave the observed wetting in 50 of 59 pairs, and wrongly said 'wets' in 9 and 'does not wet' in 0, while guessing that metals alone are wetted gets 50. No nitride, silica or passivated face was among these. The search can miss a form's lowest cluster, and the slab, its mesh or a sheet's cell can be too small. A search of twice the effort from another seed, on 25 random pairs whose surface mostly stays intact, ended over 0.1 eV lower for 8 of 129 structures and as much higher for 1 (by at most 1.2 eV, or 11% of that one's binding against free atoms). It found 6 forms that the first hadn't, and missed 3. With a denser mesh (and a metal one layer thicker) or a wider sheet, the binding per atom of 12 clusters of four against free atoms moved by at most 0.09 eV (2%). Heaped less flat moved by at most 0.11 eV (10% of its mean size), but for one case whose new search missed the lowest heap, by 2.0 eV."], "members": [{"member": "2 atoms", "note": "Its own record lists doubts.", "r²SCAN+rVV10": 1.42, "RPBE": 1.0, "PBEsol": 1.33}, {"member": "3 atoms", "note": "Its own record lists doubts.", "r²SCAN+rVV10": 1.19, "RPBE": 0.84, "PBEsol": 1.18}, {"member": "4 atoms", "note": "Its own record lists doubts.", "r²SCAN+rVV10": 1.31, "RPBE": 0.99, "PBEsol": 1.17}, {"member": "5 atoms", "note": "Its own record lists doubts.", "r²SCAN+rVV10": 1.41, "RPBE": 1.16, "PBEsol": 1.35}, {"member": "6 atoms", "note": "Its own record lists doubts.", "r²SCAN+rVV10": 1.82, "RPBE": 1.54, "PBEsol": 1.55}], "agreement": {"margin": 0.05, "all methods": {"on_each_member's_sign": {"agree": 5, "disagree": 0}, "on_each_pair's_order": {"agree": 7, "disagree": 0, "too_close_to_tell": 3}}, "RPBE against r²SCAN+rVV10": {"on_each_member's_sign": {"agree": 5, "disagree": 0}, "on_each_pair's_order": {"agree": 8, "disagree": 0, "too_close_to_tell": 2}, "mean_difference": -0.324, "mean_absolute_difference_as_percent_of_the_mean_size": 22.7, "mean_absolute_difference_in_changes_between_members_as_percent_of_their_mean_size": 29.9}, "PBEsol against r²SCAN+rVV10": {"on_each_member's_sign": {"agree": 5, "disagree": 0}, "on_each_pair's_order": {"agree": 8, "disagree": 0, "too_close_to_tell": 2}, "mean_difference": -0.114, "mean_absolute_difference_as_percent_of_the_mean_size": 8.0, "mean_absolute_difference_in_changes_between_members_as_percent_of_their_mean_size": 43.8}}}, {"quantity": "energy per atom over the bulk metal, in eV", "methods_and_checks": ["Slab DFT in our DFT code, on the lowest flat and heaped clusters that a search with learned potentials and DFT found. Each semilocal method relaxed those, and any hybrid's or VASP's values are single points. A positive binding is a gain. One that breaks or much stretches a bond of the slab counts as reacted, and is used only where no other was found, or where most clusters react. A cluster is heaped if an atom sits on top of others, or stands over 1.2 Å above one and clearly further from the slab, so an upright one counts. Any other is called flat, and can be tilted, puckered or even three-dimensional. Either may be a saddle. This method missed our own marks against measurements. In r²SCAN+rVV10, dimers' binding on metals had a median error of 47% (0.09 eV; always guessing the measured median gives 34%), too strong in 6 of 14, with the right sign in 10 of 11 changes over 0.1 eV. Lone atoms' binding, nearly all on metals, had a median error of 26% (0.53 eV; always guessing the measured median gives 15%), too strong in 21 of 26, with the right sign in 48 of 62 changes over 0.1 eV. Whether the flat cluster of six is the lower gave the observed wetting in 50 of 59 pairs, and wrongly said 'wets' in 9 and 'does not wet' in 0, while guessing that metals alone are wetted gets 50. No nitride, silica or passivated face was among these. The search can miss a form's lowest cluster, and the slab, its mesh or a sheet's cell can be too small. A search of twice the effort from another seed, on 25 random pairs whose surface mostly stays intact, ended over 0.1 eV lower for 8 of 129 structures and as much higher for 1 (by at most 1.2 eV, or 11% of that one's binding against free atoms). It found 6 forms that the first hadn't, and missed 3. With a denser mesh (and a metal one layer thicker) or a wider sheet, the binding per atom of 12 clusters of four against free atoms moved by at most 0.09 eV (2%). Heaped less flat moved by at most 0.11 eV (10% of its mean size), but for one case whose new search missed the lowest heap, by 2.0 eV."], "members": [{"member": "2 atoms", "note": "Its own record lists doubts.", "r²SCAN+rVV10": 1.79, "RPBE": 1.18, "PBEsol": 1.71}, {"member": "3 atoms", "note": "Its own record lists doubts.", "r²SCAN+rVV10": 1.63, "RPBE": 1.07, "PBEsol": 1.54}, {"member": "4 atoms", "note": "Its own record lists doubts.", "r²SCAN+rVV10": 1.52, "RPBE": 0.97, "PBEsol": 1.45}, {"member": "5 atoms", "note": "Its own record lists doubts.", "r²SCAN+rVV10": 1.43, "RPBE": 0.89, "PBEsol": 1.37}, {"member": "6 atoms", "note": "Its own record lists doubts.", "r²SCAN+rVV10": 1.31, "RPBE": 0.76, "PBEsol": 1.28}], "agreement": {"margin": 0.04, "all methods": {"on_each_member's_sign": {"agree": 5, "disagree": 0}, "on_each_pair's_order": {"agree": 10, "disagree": 0}}, "RPBE against r²SCAN+rVV10": {"on_each_member's_sign": {"agree": 5, "disagree": 0}, "on_each_pair's_order": {"agree": 10, "disagree": 0}, "mean_difference": -0.562, "mean_absolute_difference_as_percent_of_the_mean_size": 36.6, "mean_absolute_difference_in_changes_between_members_as_percent_of_their_mean_size": 12.9}, "PBEsol against r²SCAN+rVV10": {"on_each_member's_sign": {"agree": 5, "disagree": 0}, "on_each_pair's_order": {"agree": 10, "disagree": 0}, "mean_difference": -0.066, "mean_absolute_difference_as_percent_of_the_mean_size": 4.3, "mean_absolute_difference_in_changes_between_members_as_percent_of_their_mean_size": 12.1}}}]}